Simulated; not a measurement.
{"material": "amorphous Si₇₅Al₁₀La₈Mg₇ oxide", "family": "silicate, aluminate and oxynitride glasses", "design": {"Al": 10, "Mg": 7, "Sr": 0, "La": 8, "Y": 0, "Sc": 0, "Ta": 0, "Ti": 0, "nitrogen": 0}, "nominal_atomic_percent": {"Si": 26.41, "Al": 3.52, "La": 2.82, "Mg": 2.46, "O": 64.79}, "method": "One small cell of this glass, which a learned potential quenched from the melt. r²SCAN in the DFT code relaxed the atoms without spin, in a cell whose volume the potential had set, and HSE06 was run on the result. A gap lies between a cell's highest filled and lowest empty levels at Γ, so tail and defect states count. The formation energy is from the elements' crystals and O₂ and N₂ molecules, with no correction. The quench is many orders of magnitude faster than any real melt's, and the glass has no hydrogen or pores, so a deposited film may be denser or lighter. This composition may crystallise or unmix when it is really melted.", "check_against_measurements": "None of these values has been checked against measurements.", "atoms_in_the_cell": {"Al": 2, "La": 2, "Mg": 2, "O": 50, "Si": 21}, "shows_crystalline_order": false, "formation_energy_ev_per_atom": -3.001, "r2scan_gap_ev": 4.523, "hse06_gap_ev": 6.074, "relaxation": {"converged": true, "steps": 7, "energy_change_ev": -0.075, "largest_force_left_ev_per_angstrom": 0.055}, "structure_from_the_learned_potential": {"cubic_cell_side_angstrom": 10.456, "positions_angstrom": {"Al": [[3.257, 2.303, 6.995], [2.153, 0.805, 3.362]], "La": [[5.795, 5.251, 1.381], [2.009, 5.108, 8.883]], "Mg": [[9.749, 6.886, 8.756], [3.093, 3.515, 3.009]], "O": [[3.399, 3.128, 8.588], [3.845, 0.644, 10.089], [8.355, 0.992, 4.842], [10.321, 5.212, 9.787], [7.027, 3.365, 5.052], [5.243, 5.284, 5.801], [9.775, 3.1, 5.26], [4.883, 2.821, 0.462], [7.038, 9.676, 6.302], [9.93, 0.28, 0.203], [5.96, 2.909, 8.475], [0.645, 8.133, 9.055], [8.841, 7.348, 0.193], [0.69, 0.577, 2.519], [1.242, 4.846, 4.897], [3.367, 0.645, 7.462], [4.953, 4.024, 3.494], [8.484, 6.878, 2.79], [4.274, 7.625, 4.804], [0.435, 6.324, 1.809], [7.378, 9.427, 0.824], [1.805, 2.395, 4.191], [9.567, 6.375, 5.161], [8.318, 3.998, 8.859], [6.875, 9.869, 3.488], [1.633, 2.975, 6.728], [6.148, 7.202, 0.378], [7.557, 8.332, 8.728], [3.186, 8.864, 8.955], [7.847, 1.5, 9.629], [7.955, 4.789, 0.864], [0.672, 6.058, 7.224], [10.041, 8.775, 1.984], [2.715, 7.437, 2.728], [5.473, 0.524, 1.69], [5.508, 9.879, 8.423], [4.441, 2.801, 5.811], [2.39, 6.97, 0.151], [5.678, 7.573, 7.035], [8.849, 8.778, 4.71], [9.703, 2.882, 0.427], [1.746, 9.477, 0.64], [3.233, 1.649, 2.159], [2.707, 9.739, 4.072], [2.75, 4.94, 1.738], [4.657, 5.041, 9.713], [1.614, 7.464, 5.108], [8.028, 1.23, 1.802], [6.906, 6.966, 4.781], [8.086, 2.129, 7.09]], "Si": [[2.819, 8.131, 4.209], [0.677, 6.223, 5.611], [4.317, 1.354, 0.981], [0.942, 3.268, 5.292], [8.456, 7.236, 4.384], [4.764, 3.488, 9.389], [9.589, 7.277, 1.672], [1.946, 8.423, 9.88], [0.384, 10.024, 1.341], [8.301, 2.451, 5.525], [7.552, 2.625, 8.502], [6.458, 8.883, 7.601], [7.757, 9.967, 4.865], [6.953, 0.011, 1.978], [5.488, 6.869, 5.587], [7.362, 8.104, 10.378], [8.889, 1.481, 0.432], [3.954, 10.269, 8.689], [9.078, 4.284, 10.301], [2.074, 6.384, 1.687], [5.428, 3.824, 5.047]]}}, "structure_relaxed_by_dft": {"cubic_cell_side_angstrom": 10.456, "positions_angstrom": {"Al": [[3.239, 2.3, 7.021], [2.163, 0.786, 3.375]], "La": [[5.765, 5.303, 1.367], [2.017, 5.124, 8.899]], "Mg": [[9.796, 6.862, 8.744], [3.082, 3.514, 3.013]], "O": [[3.363, 3.152, 8.605], [3.856, 0.643, 10.104], [8.361, 0.996, 4.835], [10.296, 5.206, 9.777], [7.014, 3.354, 5.062], [5.258, 5.284, 5.808], [9.765, 3.085, 5.292], [4.855, 2.841, 0.478], [7.028, 9.682, 6.281], [9.973, 0.3, 0.178], [5.926, 2.889, 8.494], [0.694, 8.076, 9.078], [8.836, 7.345, 0.17], [0.706, 0.588, 2.515], [1.24, 4.823, 4.893], [3.366, 0.643, 7.483], [4.928, 4.031, 3.511], [8.49, 6.927, 2.779], [4.275, 7.599, 4.808], [0.429, 6.365, 1.789], [7.398, 9.438, 0.794], [1.813, 2.374, 4.216], [9.566, 6.364, 5.144], [8.288, 3.987, 8.865], [6.908, 9.858, 3.469], [1.618, 2.974, 6.738], [6.137, 7.234, 0.307], [7.578, 8.355, 8.691], [3.205, 8.857, 8.967], [7.839, 1.502, 9.643], [7.918, 4.801, 0.852], [0.648, 6.038, 7.21], [10.037, 8.811, 1.963], [2.716, 7.417, 2.742], [5.508, 0.545, 1.688], [5.513, 9.883, 8.423], [4.421, 2.816, 5.836], [2.436, 6.957, 0.17], [5.69, 7.578, 7.025], [8.865, 8.782, 4.73], [9.683, 2.894, 0.419], [1.766, 9.473, 0.654], [3.249, 1.633, 2.179], [2.713, 9.721, 4.085], [2.706, 4.925, 1.742], [4.628, 5.044, 9.709], [1.619, 7.435, 5.109], [8.065, 1.222, 1.801], [6.916, 6.973, 4.767], [8.052, 2.107, 7.1]], "Si": [[2.822, 8.115, 4.216], [0.674, 6.203, 5.599], [4.334, 1.364, 1.0], [0.935, 3.252, 5.302], [8.465, 7.251, 4.371], [4.735, 3.488, 9.402], [9.585, 7.314, 1.65], [1.975, 8.408, 9.908], [0.406, 10.047, 1.332], [8.284, 2.446, 5.543], [7.52, 2.614, 8.514], [6.453, 8.893, 7.583], [7.768, 9.968, 4.853], [6.987, 0.015, 1.966], [5.501, 6.861, 5.581], [7.372, 8.108, 10.34], [8.903, 1.476, 0.42], [3.956, 10.267, 8.704], [9.048, 4.289, 10.298], [2.067, 6.382, 1.689], [5.411, 3.818, 5.049]]}}, "run_times": ["a learned potential's quench at 7 K/ps in LAMMPS, 4 melts to a run, 4 runs (398 to 401 atoms): 4,288 to 4,398 s each on 4 vCPUs (AMD EPYC).", "a learned potential's quench of 6 small cells in LAMMPS (82 atoms): 217 s on 4 vCPUs (AMD EPYC).", "r²SCAN relaxation, 6 runs (77 to 82 atoms): 22 to 125 s each on 16 vCPUs (AMD EPYC, Intel Xeon).", "r²SCAN single point, 6 runs (77 to 82 atoms): 6 to 21 s each on 16 vCPUs (AMD EPYC, Intel Xeon).", "HSE06 single point, 6 runs (77 to 82 atoms): 27 to 77 s each on 16 vCPUs (AMD EPYC, Intel Xeon)."]}